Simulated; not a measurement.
{"series": "Solutes and the host's own atoms diffusing along the Σ3 (112)[1-10] symmetric tilt boundary of Ir (fcc)", "what_changes": "the moving element", "about": "These values are gathered from the members' own records, and the series may have further members that aren't given here. A pair of members is compared in the methods that have both. The methods disagree on it if two put it in opposite orders, each by more than any stated margin, and it's otherwise too close to tell if one is within that margin. Signs are counted likewise. A percentage is null where the mean size is within the margin. Agreement between methods doesn't show that they're right.", "quantities": [{"quantity": "activation energy in the easiest direction, in eV", "methods_and_checks": [{"for": ["H", "B", "C", "N", "O", "F", "Mg", "Al", "Si", "P", "S", "Cl", "Ti", "Cu", "Zn", "Mo", "Ru", "Sn", "Ta", "W", "Ir's own atoms", "Th"], "about": "r²SCAN forms and saddles in the DFT code, from a learned potential's search, with the other methods as single points on those structures, scaled to their own lattices. They're at 0 K, with one defect in a small periodic cell. Each activation energy counts from the lowest state in its own cell, so a boundary that binds the mover can have a higher one than the crystal and still carry more. H, B, C, N and O were made to travel only as interstitials. This sort missed its lab check, of activation energies in metals. Differences between guests in one metal were off by 0.41 eV, or 148% of their measured size. Differences between metals' self-diffusion were off by 0.50 eV, or 54% of their measured size. Most guests' measurements are of the triple product, which includes segregation, and were compared with the route's top over the guest in the perfect crystal. The median of three of our higher-energy boundaries stood for a polycrystal. Each was taken in its easiest direction, though a real polycrystal needs the harder ones too."}, {"for": ["Mn", "Co"], "about": "r²SCAN forms and saddles in the DFT code, from a learned potential's search, with the other methods as single points on those structures, scaled to their own lattices. They're at 0 K, with one defect in a small periodic cell. Each activation energy counts from the lowest state in its own cell, so a boundary that binds the mover can have a higher one than the crystal and still carry more. H, B, C, N and O were made to travel only as interstitials. This sort missed its lab check, of activation energies in metals. Differences between guests in one metal were off by 0.41 eV, or 148% of their measured size. Differences between metals' self-diffusion were off by 0.50 eV, or 54% of their measured size. Most guests' measurements are of the triple product, which includes segregation, and were compared with the route's top over the guest in the perfect crystal. The median of three of our higher-energy boundaries stood for a polycrystal. Each was taken in its easiest direction, though a real polycrystal needs the harder ones too."}], "members": [{"member": "H", "r²SCAN": 0.16, "PBEsol": 0.07, "RPBE": 0.1}, {"member": "B", "r²SCAN": 1.07, "PBEsol": 1.19, "RPBE": 1.02}, {"member": "C", "r²SCAN": 0.43, "PBEsol": 0.49, "RPBE": 0.41}, {"member": "N", "r²SCAN": 0.78, "PBEsol": 0.62, "RPBE": 0.66}, {"member": "O", "r²SCAN": 1.17, "PBEsol": 1.07, "RPBE": 1.01}, {"member": "F", "r²SCAN": 2.13, "PBEsol": 1.85, "RPBE": 1.97}, {"member": "Mg", "r²SCAN": 3.09, "PBEsol": 3.28, "RPBE": 2.8}, {"member": "Al", "r²SCAN": 2.99, "PBEsol": 3.07, "RPBE": 2.68}, {"member": "Si", "r²SCAN": 2.36, "PBEsol": 2.49, "RPBE": 2.1}, {"member": "P", "r²SCAN": 1.16, "PBEsol": 1.22, "RPBE": 1.07}, {"member": "S", "r²SCAN": 1.22, "PBEsol": 1.21, "RPBE": 1.17}, {"member": "Cl", "r²SCAN": 2.72, "PBEsol": 2.81, "RPBE": 2.52}, {"member": "Ti", "r²SCAN": 3.45, "PBEsol": 3.67, "RPBE": 3.14}, {"member": "Mn", "r²SCAN": 3.15, "PBEsol": 3.49, "RPBE": 2.94}, {"member": "Co", "r²SCAN": 3.17, "PBEsol": 3.38, "RPBE": 2.88}, {"member": "Cu", "r²SCAN": 3.19, "PBEsol": 3.38, "RPBE": 2.88}, {"member": "Zn", "r²SCAN": 2.94, "PBEsol": 3.15, "RPBE": 2.68}, {"member": "Mo", "r²SCAN": 3.43, "PBEsol": 3.64, "RPBE": 3.16}, {"member": "Ru", "r²SCAN": 3.23, "PBEsol": 3.48, "RPBE": 2.96}, {"member": "Sn", "r²SCAN": 2.9, "PBEsol": 3.16, "RPBE": 2.68}, {"member": "Ta", "r²SCAN": 3.34, "PBEsol": 3.5, "RPBE": 3.05}, {"member": "W", "r²SCAN": 3.51, "PBEsol": 3.7, "RPBE": 3.27}, {"member": "Ir's own atoms", "r²SCAN": 2.66, "PBEsol": 2.92, "RPBE": 2.46}, {"member": "Th", "note": "For Th in place of Ir, with one Ir vacancy, at the boundary: in this narrow cell it can travel through its periodic image, by a closed row of displaced atoms or by leaving a part of itself behind, which is no lone defect's route. Such forms, and the hops whose proposed paths do so, were set aside. ", "r²SCAN": 2.73, "PBEsol": 2.84, "RPBE": 2.47}], "agreement": {"margin": 0.05, "PBEsol against r²SCAN": {"on_each_member's_sign": {"agree": 24, "disagree": 0}, "on_each_pair's_order": {"agree": 255, "disagree": 4, "too_close_to_tell": 17}, "mean_difference": 0.113, "mean_absolute_difference_as_percent_of_the_mean_size": 7.0, "mean_absolute_difference_in_changes_between_members_as_percent_of_their_mean_size": 13.9}, "RPBE against r²SCAN": {"on_each_member's_sign": {"agree": 24, "disagree": 0}, "on_each_pair's_order": {"agree": 261, "disagree": 0, "too_close_to_tell": 15}, "mean_difference": -0.204, "mean_absolute_difference_as_percent_of_the_mean_size": 8.6, "mean_absolute_difference_in_changes_between_members_as_percent_of_their_mean_size": 9.0}}}, {"quantity": "segregation energy of the lowest state, in eV (negative where it's bound)", "methods_and_checks": [{"for": ["H", "B", "C", "N", "O", "F", "Mg", "Al", "Si", "P", "S", "Cl", "Ti", "Cu", "Zn", "Mo", "Ru", "Sn", "Ta", "W", "Th"], "about": "r²SCAN forms and saddles in the DFT code, from a learned potential's search, with the other methods as single points on those structures, scaled to their own lattices. They're at 0 K, with one defect in a small periodic cell. Each activation energy counts from the lowest state in its own cell, so a boundary that binds the mover can have a higher one than the crystal and still carry more. H, B, C, N and O were made to travel only as interstitials. This sort missed its lab check, of activation energies in metals. Differences between guests in one metal were off by 0.41 eV, or 148% of their measured size. Differences between metals' self-diffusion were off by 0.50 eV, or 54% of their measured size. Most guests' measurements are of the triple product, which includes segregation, and were compared with the route's top over the guest in the perfect crystal. The median of three of our higher-energy boundaries stood for a polycrystal. Each was taken in its easiest direction, though a real polycrystal needs the harder ones too."}, {"for": ["Mn", "Co"], "about": "r²SCAN forms and saddles in the DFT code, from a learned potential's search, with the other methods as single points on those structures, scaled to their own lattices. They're at 0 K, with one defect in a small periodic cell. Each activation energy counts from the lowest state in its own cell, so a boundary that binds the mover can have a higher one than the crystal and still carry more. H, B, C, N and O were made to travel only as interstitials. This sort missed its lab check, of activation energies in metals. Differences between guests in one metal were off by 0.41 eV, or 148% of their measured size. Differences between metals' self-diffusion were off by 0.50 eV, or 54% of their measured size. Most guests' measurements are of the triple product, which includes segregation, and were compared with the route's top over the guest in the perfect crystal. The median of three of our higher-energy boundaries stood for a polycrystal. Each was taken in its easiest direction, though a real polycrystal needs the harder ones too."}], "members": [{"member": "H", "r²SCAN": -0.7, "PBEsol": -0.63, "RPBE": -0.61}, {"member": "B", "r²SCAN": -1.59, "PBEsol": -1.73, "RPBE": -1.45}, {"member": "C", "r²SCAN": -1.06, "PBEsol": -1.11, "RPBE": -0.92}, {"member": "N", "r²SCAN": -0.64, "PBEsol": -0.83, "RPBE": -0.59}, {"member": "O", "r²SCAN": -0.65, "PBEsol": -0.87, "RPBE": -0.58}, {"member": "F", "r²SCAN": -1.44, "PBEsol": -1.34, "RPBE": -1.31}, {"member": "Mg", "r²SCAN": -0.15, "PBEsol": -0.12, "RPBE": -0.12}, {"member": "Al", "r²SCAN": -0.11, "PBEsol": -0.09, "RPBE": -0.09}, {"member": "Si", "r²SCAN": -0.5, "PBEsol": -0.5, "RPBE": -0.48}, {"member": "P", "r²SCAN": -1.37, "PBEsol": -1.23, "RPBE": -1.26}, {"member": "S", "r²SCAN": -1.16, "PBEsol": -1.12, "RPBE": -1.05}, {"member": "Cl", "r²SCAN": -1.52, "PBEsol": -1.61, "RPBE": -1.47}, {"member": "Ti", "r²SCAN": -0.08, "PBEsol": -0.07, "RPBE": -0.07}, {"member": "Mn", "r²SCAN": -0.07, "PBEsol": -0.02, "RPBE": -0.03}, {"member": "Co", "r²SCAN": -0.1, "PBEsol": -0.11, "RPBE": -0.1}, {"member": "Cu", "r²SCAN": -0.22, "PBEsol": -0.2, "RPBE": -0.19}, {"member": "Zn", "r²SCAN": -0.16, "PBEsol": -0.15, "RPBE": -0.14}, {"member": "Mo", "r²SCAN": -0.05, "PBEsol": -0.05, "RPBE": -0.05}, {"member": "Ru", "note": "For Ru in place of Ir, with one Ir vacancy, in the perfect crystal: the final single point at its highest point in any direction is magnetic, which lowers it by 0.11 eV in r²SCAN, and it wasn't relaxed in that state.", "r²SCAN": -0.01, "PBEsol": -0.01, "RPBE": -0.01}, {"member": "Sn", "r²SCAN": -0.59, "PBEsol": -0.63, "RPBE": -0.58}, {"member": "Ta", "r²SCAN": -0.1, "PBEsol": -0.1, "RPBE": -0.09}, {"member": "W", "r²SCAN": -0.05, "PBEsol": -0.05, "RPBE": -0.05}, {"member": "Th", "note": "For Th in place of Ir, with one Ir vacancy, at the boundary: in this narrow cell it can travel through its periodic image, by a closed row of displaced atoms or by leaving a part of itself behind, which is no lone defect's route. Such forms, and the hops whose proposed paths do so, were set aside. ", "r²SCAN": -2.19, "PBEsol": -1.93, "RPBE": -1.94}], "agreement": {"margin": 0.05, "PBEsol against r²SCAN": {"on_each_member's_sign": {"agree": 19, "disagree": 0, "too_close_to_tell": 4}, "on_each_pair's_order": {"agree": 214, "disagree": 1, "too_close_to_tell": 38}, "mean_difference": 0.000435, "mean_absolute_difference_as_percent_of_the_mean_size": 10.3, "mean_absolute_difference_in_changes_between_members_as_percent_of_their_mean_size": 15.3}, "RPBE against r²SCAN": {"on_each_member's_sign": {"agree": 19, "disagree": 0, "too_close_to_tell": 4}, "on_each_pair's_order": {"agree": 212, "disagree": 0, "too_close_to_tell": 41}, "mean_difference": 0.0578, "mean_absolute_difference_as_percent_of_the_mean_size": 9.2, "mean_absolute_difference_in_changes_between_members_as_percent_of_their_mean_size": 9.6}}}, {"quantity": "activation energy in the easiest direction less the perfect crystal's, in eV", "methods_and_checks": [{"for": ["H", "B", "C", "N", "O", "F", "Mg", "Al", "Si", "P", "S", "Cl", "Ti", "Cu", "Zn", "Mo", "Ru", "Sn", "Ta", "W", "Ir's own atoms", "Th"], "about": "r²SCAN forms and saddles in the DFT code, from a learned potential's search, with the other methods as single points on those structures, scaled to their own lattices. They're at 0 K, with one defect in a small periodic cell. Each activation energy counts from the lowest state in its own cell, so a boundary that binds the mover can have a higher one than the crystal and still carry more. H, B, C, N and O were made to travel only as interstitials. This sort missed its lab check, of activation energies in metals. Differences between guests in one metal were off by 0.41 eV, or 148% of their measured size. Differences between metals' self-diffusion were off by 0.50 eV, or 54% of their measured size. Most guests' measurements are of the triple product, which includes segregation, and were compared with the route's top over the guest in the perfect crystal. The median of three of our higher-energy boundaries stood for a polycrystal. Each was taken in its easiest direction, though a real polycrystal needs the harder ones too."}, {"for": ["Mn", "Co"], "about": "r²SCAN forms and saddles in the DFT code, from a learned potential's search, with the other methods as single points on those structures, scaled to their own lattices. They're at 0 K, with one defect in a small periodic cell. Each activation energy counts from the lowest state in its own cell, so a boundary that binds the mover can have a higher one than the crystal and still carry more. H, B, C, N and O were made to travel only as interstitials. This sort missed its lab check, of activation energies in metals. Differences between guests in one metal were off by 0.41 eV, or 148% of their measured size. Differences between metals' self-diffusion were off by 0.50 eV, or 54% of their measured size. Most guests' measurements are of the triple product, which includes segregation, and were compared with the route's top over the guest in the perfect crystal. The median of three of our higher-energy boundaries stood for a polycrystal. Each was taken in its easiest direction, though a real polycrystal needs the harder ones too."}], "members": [{"member": "H", "r²SCAN": -0.14, "PBEsol": -0.36, "RPBE": -0.21}, {"member": "B", "r²SCAN": -1.33, "PBEsol": -1.31, "RPBE": -1.24}, {"member": "C", "r²SCAN": -1.12, "PBEsol": -1.24, "RPBE": -1.08}, {"member": "N", "r²SCAN": -1.49, "PBEsol": -1.49, "RPBE": -1.35}, {"member": "O", "r²SCAN": -1.69, "PBEsol": -1.58, "RPBE": -1.62}, {"member": "F", "r²SCAN": -0.81, "PBEsol": -1.42, "RPBE": -0.84}, {"member": "Mg", "r²SCAN": -1.17, "PBEsol": -1.32, "RPBE": -1.17}, {"member": "Al", "r²SCAN": -1.12, "PBEsol": -1.37, "RPBE": -1.17}, {"member": "Si", "r²SCAN": -0.85, "PBEsol": -1.11, "RPBE": -0.88}, {"member": "P", "r²SCAN": -0.97, "PBEsol": -1.37, "RPBE": -0.99}, {"member": "S", "r²SCAN": -1.49, "PBEsol": -1.81, "RPBE": -1.46}, {"member": "Cl", "r²SCAN": -0.47, "PBEsol": -0.66, "RPBE": -0.46}, {"member": "Ti", "r²SCAN": -0.98, "PBEsol": -1.12, "RPBE": -1.02}, {"member": "Mn", "r²SCAN": -1.13, "PBEsol": -1.05, "RPBE": -1.04}, {"member": "Co", "r²SCAN": -0.9, "PBEsol": -0.98, "RPBE": -0.93}, {"member": "Cu", "r²SCAN": -0.83, "PBEsol": -0.98, "RPBE": -0.93}, {"member": "Zn", "r²SCAN": -1.17, "PBEsol": -1.29, "RPBE": -1.2}, {"member": "Mo", "r²SCAN": -1.2, "PBEsol": -1.32, "RPBE": -1.21}, {"member": "Ru", "note": "For Ru in place of Ir, with one Ir vacancy, in the perfect crystal: the final single point at its highest point in any direction is magnetic, which lowers it by 0.11 eV in r²SCAN, and it wasn't relaxed in that state.", "r²SCAN": -1.19, "PBEsol": -1.42, "RPBE": -1.29}, {"member": "Sn", "r²SCAN": -0.98, "PBEsol": -1.05, "RPBE": -0.94}, {"member": "Ta", "r²SCAN": -1.04, "PBEsol": -1.24, "RPBE": -1.06}, {"member": "W", "r²SCAN": -1.35, "PBEsol": -1.46, "RPBE": -1.31}, {"member": "Ir's own atoms", "r²SCAN": -1.66, "PBEsol": -1.79, "RPBE": -1.61}, {"member": "Th", "note": "For Th in place of Ir, with one Ir vacancy, at the boundary: in this narrow cell it can travel through its periodic image, by a closed row of displaced atoms or by leaving a part of itself behind, which is no lone defect's route. Such forms, and the hops whose proposed paths do so, were set aside. ", "r²SCAN": -0.26, "PBEsol": -0.54, "RPBE": -0.39}], "agreement": {"margin": 0.05, "PBEsol against r²SCAN": {"on_each_member's_sign": {"agree": 24, "disagree": 0}, "on_each_pair's_order": {"agree": 208, "disagree": 22, "too_close_to_tell": 46}, "mean_difference": -0.164, "mean_absolute_difference_as_percent_of_the_mean_size": 17.2, "mean_absolute_difference_in_changes_between_members_as_percent_of_their_mean_size": 39.1}, "RPBE against r²SCAN": {"on_each_member's_sign": {"agree": 24, "disagree": 0}, "on_each_pair's_order": {"agree": 237, "disagree": 0, "too_close_to_tell": 39}, "mean_difference": -0.0025, "mean_absolute_difference_as_percent_of_the_mean_size": 5.0, "mean_absolute_difference_in_changes_between_members_as_percent_of_their_mean_size": 17.7}}}, {"quantity": "activation energy of that mover's dilute flux in the easiest direction less the perfect crystal's, in eV (with the segregation energy counted)", "methods_and_checks": [{"for": ["H", "B", "C", "N", "O", "F", "Mg", "Al", "Si", "P", "S", "Cl", "Ti", "Cu", "Zn", "Mo", "Ru", "Sn", "Ta", "W", "Th"], "about": "r²SCAN forms and saddles in the DFT code, from a learned potential's search, with the other methods as single points on those structures, scaled to their own lattices. They're at 0 K, with one defect in a small periodic cell. Each activation energy counts from the lowest state in its own cell, so a boundary that binds the mover can have a higher one than the crystal and still carry more. H, B, C, N and O were made to travel only as interstitials. This sort missed its lab check, of activation energies in metals. Differences between guests in one metal were off by 0.41 eV, or 148% of their measured size. Differences between metals' self-diffusion were off by 0.50 eV, or 54% of their measured size. Most guests' measurements are of the triple product, which includes segregation, and were compared with the route's top over the guest in the perfect crystal. The median of three of our higher-energy boundaries stood for a polycrystal. Each was taken in its easiest direction, though a real polycrystal needs the harder ones too."}, {"for": ["Mn", "Co"], "about": "r²SCAN forms and saddles in the DFT code, from a learned potential's search, with the other methods as single points on those structures, scaled to their own lattices. They're at 0 K, with one defect in a small periodic cell. Each activation energy counts from the lowest state in its own cell, so a boundary that binds the mover can have a higher one than the crystal and still carry more. H, B, C, N and O were made to travel only as interstitials. This sort missed its lab check, of activation energies in metals. Differences between guests in one metal were off by 0.41 eV, or 148% of their measured size. Differences between metals' self-diffusion were off by 0.50 eV, or 54% of their measured size. Most guests' measurements are of the triple product, which includes segregation, and were compared with the route's top over the guest in the perfect crystal. The median of three of our higher-energy boundaries stood for a polycrystal. Each was taken in its easiest direction, though a real polycrystal needs the harder ones too."}], "members": [{"member": "H", "r²SCAN": -0.85, "PBEsol": -0.99, "RPBE": -0.82}, {"member": "B", "r²SCAN": -2.92, "PBEsol": -3.04, "RPBE": -2.69}, {"member": "C", "r²SCAN": -2.18, "PBEsol": -2.36, "RPBE": -2.0}, {"member": "N", "r²SCAN": -2.13, "PBEsol": -2.32, "RPBE": -1.94}, {"member": "O", "r²SCAN": -2.34, "PBEsol": -2.45, "RPBE": -2.19}, {"member": "F", "r²SCAN": -2.25, "PBEsol": -2.76, "RPBE": -2.15}, {"member": "Mg", "r²SCAN": -1.32, "PBEsol": -1.43, "RPBE": -1.29}, {"member": "Al", "r²SCAN": -1.23, "PBEsol": -1.46, "RPBE": -1.26}, {"member": "Si", "r²SCAN": -1.35, "PBEsol": -1.61, "RPBE": -1.36}, {"member": "P", "r²SCAN": -2.33, "PBEsol": -2.6, "RPBE": -2.25}, {"member": "S", "r²SCAN": -2.66, "PBEsol": -2.93, "RPBE": -2.51}, {"member": "Cl", "r²SCAN": -1.99, "PBEsol": -2.27, "RPBE": -1.92}, {"member": "Ti", "r²SCAN": -1.06, "PBEsol": -1.19, "RPBE": -1.09}, {"member": "Mn", "r²SCAN": -1.2, "PBEsol": -1.07, "RPBE": -1.08}, {"member": "Co", "r²SCAN": -0.99, "PBEsol": -1.09, "RPBE": -1.03}, {"member": "Cu", "r²SCAN": -1.05, "PBEsol": -1.18, "RPBE": -1.12}, {"member": "Zn", "r²SCAN": -1.33, "PBEsol": -1.43, "RPBE": -1.34}, {"member": "Mo", "r²SCAN": -1.25, "PBEsol": -1.38, "RPBE": -1.26}, {"member": "Ru", "note": "For Ru in place of Ir, with one Ir vacancy, in the perfect crystal: the final single point at its highest point in any direction is magnetic, which lowers it by 0.11 eV in r²SCAN, and it wasn't relaxed in that state.", "r²SCAN": -1.2, "PBEsol": -1.42, "RPBE": -1.3}, {"member": "Sn", "r²SCAN": -1.56, "PBEsol": -1.68, "RPBE": -1.52}, {"member": "Ta", "r²SCAN": -1.13, "PBEsol": -1.33, "RPBE": -1.15}, {"member": "W", "r²SCAN": -1.4, "PBEsol": -1.51, "RPBE": -1.36}, {"member": "Th", "note": "For Th in place of Ir, with one Ir vacancy, at the boundary: in this narrow cell it can travel through its periodic image, by a closed row of displaced atoms or by leaving a part of itself behind, which is no lone defect's route. Such forms, and the hops whose proposed paths do so, were set aside. ", "r²SCAN": -2.46, "PBEsol": -2.47, "RPBE": -2.33}], "agreement": {"margin": 0.05, "PBEsol against r²SCAN": {"on_each_member's_sign": {"agree": 23, "disagree": 0}, "on_each_pair's_order": {"agree": 222, "disagree": 7, "too_close_to_tell": 24}, "mean_difference": -0.165, "mean_absolute_difference_as_percent_of_the_mean_size": 10.6, "mean_absolute_difference_in_changes_between_members_as_percent_of_their_mean_size": 17.6}, "RPBE against r²SCAN": {"on_each_member's_sign": {"agree": 23, "disagree": 0}, "on_each_pair's_order": {"agree": 228, "disagree": 1, "too_close_to_tell": 24}, "mean_difference": 0.053, "mean_absolute_difference_as_percent_of_the_mean_size": 4.9, "mean_absolute_difference_in_changes_between_members_as_percent_of_their_mean_size": 15.0}}}]}